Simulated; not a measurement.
{"formula": "Ce2PO2", "space_group": "P-3m1", "property": "orbital make-up of the electronic states", "method": {"name": "r²SCAN, with Löwdin's projections of the states", "program": "our DFT code", "known_error": "In our tests on 61 crystals, our DFT code and VASP agreed within 0.05 eV on a centre and 1 point on a share nine times in ten, but another choice of orbitals often changes a share by 10 to 60% of itself, and typically moves a centre by 0.1 eV, or by 0.3 for an early metal's d and 0.7 for a metal's p."}, "notes": ["Our DFT code projects the states on free atoms' orbitals, made orthogonal by Löwdin's method, and our own script averages over energy, so counts and shares are approximate.", "A shell's centre is the mean energy of the middle 80% of its filled states, over all its element's atoms, and its marks are the means around their 10% and 90% points. Its count includes its share of the bonds, so a formally empty shell has one too.", "What a shell has below the lowest energy that is counted, as in the 2s bands of N, O and F, is left out, so its count can be short.", "Energies are from the Fermi level, and states are counted down to −12 eV. A shell may have gaps between its marks, so its centre is a mean and needn't be a level. Weight in a distant band can pull a mark far out, and the centre too.", "Densities of states are of both spins, and are converged to about 5%, except beside narrow peaks and in dips. Those at the Fermi level are averaged over about 0.1 eV, so beside a steep edge they take in its tail.", "Most metals' empty p shells aren't projected on, so their neighbours' counts and shares take in part of that weight.", "The d shell of Ce is wide enough to take in part of the neighbours' states, so its weight in the filled states and at the Fermi level can be too high.", "These states are calculated without spin–orbit coupling, which would split Ce 4f.", "The remaining notes are on the crystal's structure and ground state.", "r²SCAN leaves the 4f electron of trivalent Ce at the Fermi level, which can make an insulator a metal. A partly filled 4f shell has several states in r²SCAN, and a calculation can end in one that is up to 0.1 eV per atom above the lowest.", "Without a U, r²SCAN can turn an insulating oxide or halide with moments into a metal.", "r²SCAN can give a metal moments that are too large, or that the real one lacks, and can choose the wrong order."], "caution": "The crystal's structure or ground state is in some doubt; see the notes after the results.", "values": {"filled_shells": {"Ce 5d": {"electrons_per_atom": 1.6, "centre_eV": -3.95, "lower_mark_eV": -7.2, "upper_mark_eV": -1.5}, "Ce 4f": {"electrons_per_atom": 1.1, "centre_eV": -1.14, "lower_mark_eV": -4.3, "upper_mark_eV": 0.0}, "P 3p": {"electrons_per_atom": 3.8, "centre_eV": -1.75, "lower_mark_eV": -2.9, "upper_mark_eV": -1.1}, "O 2p": {"electrons_per_atom": 4.7, "centre_eV": -4.45, "lower_mark_eV": -5.2, "upper_mark_eV": -3.3}}, "states_at_the_fermi_level_per_eV_per_atom": 1.06, "mean_states_per_eV_per_atom_in_ranges_from_the_fermi_level": {"−1.5 to 0 eV": 0.39, "−0.3 to 0 eV": 0.69, "0 to 0.3 eV": 0.67, "0 to 1.5 eV": 3.2}, "shares_at_the_fermi_level_percent": {"Ce 4f": 96, "Ce 5d": 2, "O 2p": 1, "P 3p": 1}, "states_at_the_fermi_level_per_eV_per_atom_of_its_element": {"Ce 5d": 0.041, "Ce 4f": 2.55, "P 3p": 0.047, "O 2p": 0.03}}, "structure": {"cell": {"a": 3.95, "c": 6.781}, "sites": [["Ce", "2d", "1/3", "2/3", 0.2756], ["P", "1a", 0, 0, 0], ["O", "2d", "1/3", "2/3", 0.6234]], "relaxed_in": "r²SCAN", "starting_structure": "a guess, made by putting other elements into another crystal's structure, and relaxing or resizing it with learned potentials"}, "ground_state": {"method": "r²SCAN", "program": "our DFT code", "energy_above_hull_meV_per_atom": 0, "magnetic_order": "antiferromagnetic", "kind_of_order_is_decided_in_this_method": false}, "notes_on_the_results": {"notes": ["Within 1.5 eV of the Fermi level the density of states, per eV and atom and averaged over about 0.1 eV, is highest (6.03) at +1.10 eV. It stays above half of that from +0.83 to +1.43 eV. Unaveraged, it is under 0.002, as in a gap or a very light band, from about −0.73 to −0.28 eV.", "The remaining notes are on the crystal's structure and ground state.", "The magnetic order is undecided, since the lowest states are too close to rank with confidence."]}, "run_times": {"this_property": ["Our DFT code, r²SCAN single point with density of states (10 atoms, 300 k-points, 1,805-point k-mesh for the density of states, spin-polarised): 23 s on 16 vCPUs (Intel Xeon)."]}}